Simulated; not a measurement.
{"formula": "Y3Al2Ge2", "space_group": "Immm", "property": "plasma frequency and Fermi velocity", "method": {"name": "r²SCAN", "program": "The DFT code and BoltzTraP2 26.3.1", "known_error": "In our tests on 28 metals, its plasma frequencies missed the measured ones by 13% in the median and were mostly too high, most of all in the magnets Fe and FeSn, at 1.7 and 2.6 times the measured."}, "notes": ["BoltzTraP2 interpolated the bands from 792 irreducible k-points. The sums over the Fermi surface are at 300 K, without spin–orbit coupling. The plasma frequency is Drude's, unscreened. All electrons are taken to have one mean free path λ, which isn't calculated. Correlations that make electrons heavier are left out.", "These are the figures of the magnetic order that is given, and can change much with that order."], "values": {"plasma_frequency_eV": 2.46, "rms_fermi_velocity_1e5_m_per_s": 3.64, "resistivity_times_mean_free_path_1e-16_ohm_m2": 35.0, "lowest_plasma_frequency_eV": 1.25, "highest_plasma_frequency_eV": 3.56, "resistivity_times_mean_free_path_along_best_axis_1e-16_ohm_m2": 17.9, "resistivity_times_mean_free_path_along_worst_axis_1e-16_ohm_m2": 101}, "structure": {"cell": {"a": 3.994, "b": 4.277, "c": 18.498}, "sites": [["Y", "2a", 0, 0, 0], ["Y", "4j", 0.5, 0, 0.1867], ["Al", "4i", 0, 0, 0.4326], ["Ge", "4j", 0.5, 0, 0.3497]], "relaxed_in": "r²SCAN", "starting_structure": "a guess, made by putting other elements into a structure that a learned potential had relaxed, and scaling its cell"}, "ground_state": {"method": "r²SCAN", "program": "dft", "energy_above_hull_meV_per_atom": 11, "magnetic_order": "antiferromagnetic"}, "notes_on_the_results": {"notes": ["The plasma frequency is 3.56 eV along a, 1.99 along b and 1.25 along c, with a root mean square of 2.46. On their own k-mesh, these sums have 0.39 states per eV and atom at the Fermi level.", "The resistivity times λ is 17.9 × 10⁻¹⁶ Ω m² along a, 49.7 along b and 101 along c, with a harmonic mean of 35.0.", "The remaining notes are on the crystal's structure and ground state.", "Each spin is spread over several atoms or lies between them. The spin density's absolute value adds up to 0.85 μB per formula unit, and the moments within atomic spheres, without their signs, to 0.30. The state that counts as parallel spins has a net moment of 0.56 μB per formula unit. DFT often gives a metal weak moments that the real one lacks, so this one's may not be real."]}, "run_times": {"this_property": ["r²SCAN single point with band energies, 2 runs (14 atoms, 320 k-points, spin-polarised): 2.5 min (bands at 136 k-points) and 3.2 min (bands at 60 k-points) on 4 vCPUs (Intel Xeon).", "r²SCAN single point with band energies, 5 runs (14 atoms, 320 k-points, spin-polarised): from 51 s (bands at 320 k-points) to 5.5 min (bands at 330 k-points) on 16 vCPUs (Intel Xeon), summing to 11 min.", "BoltzTraP2, band interpolation and Boltzmann transport, 4 runs (14 atoms, 16 bands): from 4 s (60 irreducible k-points) to 10 s (330 irreducible k-points) on 4 vCPUs (AMD EPYC), summing to 27 s.", "Together these used 3.4 vCPU-hours."]}}